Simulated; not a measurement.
{"series": "The 180° wall on (10-10), the zigzag inversion boundary IDB*, in ZnO with about 8% of its Zn replaced, in arrangement 1", "what_changes": "the guests", "about": "These values are gathered from the members' own records, and the series may have further members that aren't given here. A pair of members is compared in the methods that have both. The methods disagree on it if two put it in opposite orders, each by more than any stated margin, and it's otherwise too close to tell if one is within that margin. Signs are counted likewise. A percentage is null where the mean size is within the margin. Agreement between methods doesn't show that they're right.", "quantities": [{"quantity": "the wall's energy, in mJ/m²", "methods_and_checks": ["Plane-wave PAW DFT at 0 K in the DFT code. The structures are r²SCAN+rVV10's, and the other methods are single points on those, scaled to their own lattices. No directly measured wall energy was found to check these against."], "members": [{"member": "Be", "r²SCAN+rVV10": 190.0, "r²SCAN": 171.0, "PBEsol": 167.0, "LDA": 194.0, "HSE06": 146.0}, {"member": "Ca", "r²SCAN+rVV10": 146.0, "r²SCAN": 132.0, "PBEsol": 129.0, "LDA": 150.0, "HSE06": 116.0}, {"member": "Cd", "r²SCAN+rVV10": 165.0, "r²SCAN": 149.0, "PBEsol": 145.0, "LDA": 168.0, "HSE06": 130.0}, {"member": "Mg", "r²SCAN+rVV10": 182.0, "r²SCAN": 166.0, "PBEsol": 160.0, "LDA": 185.0, "HSE06": 144.0}], "agreement": {"margin": 10.0, "all methods": {"on_each_member's_sign": {"agree": 4, "disagree": 0}, "on_each_pair's_order": {"agree": 5, "disagree": 0, "too_close_to_tell": 1}}, "r²SCAN against r²SCAN+rVV10": {"on_each_member's_sign": {"agree": 4, "disagree": 0}, "on_each_pair's_order": {"agree": 5, "disagree": 0, "too_close_to_tell": 1}, "mean_difference": -16.2, "mean_absolute_difference_as_percent_of_the_mean_size": 9.5, "mean_absolute_difference_in_changes_between_members_as_percent_of_their_mean_size": 10.1}, "PBEsol against r²SCAN+rVV10": {"on_each_member's_sign": {"agree": 4, "disagree": 0}, "on_each_pair's_order": {"agree": 5, "disagree": 0, "too_close_to_tell": 1}, "mean_difference": -20.5, "mean_absolute_difference_as_percent_of_the_mean_size": 12.0, "mean_absolute_difference_in_changes_between_members_as_percent_of_their_mean_size": 13.4}, "LDA against r²SCAN+rVV10": {"on_each_member's_sign": {"agree": 4, "disagree": 0}, "on_each_pair's_order": {"agree": 5, "disagree": 0, "too_close_to_tell": 1}, "mean_difference": 3.5, "mean_absolute_difference_as_percent_of_the_mean_size": 2.0, "mean_absolute_difference_in_changes_between_members_as_percent_of_their_mean_size": 2.7}, "HSE06 against r²SCAN+rVV10": {"on_each_member's_sign": {"agree": 4, "disagree": 0}, "on_each_pair's_order": {"agree": 5, "disagree": 0, "too_close_to_tell": 1}, "mean_difference": -36.8, "mean_absolute_difference_as_percent_of_the_mean_size": 21.5, "mean_absolute_difference_in_changes_between_members_as_percent_of_their_mean_size": 30.2}}}, {"quantity": "the mean barrier to one step of the wall, in mJ/m²", "methods_and_checks": ["Plane-wave PAW DFT at 0 K in the DFT code. The structures are r²SCAN+rVV10's, and the other methods are single points on those, scaled to their own lattices. These barriers are for a periodic cell, and none has been checked against a measurement. In AlN eight defects' effects on one changed by 100% of their mean size, on average, in a cell of twice the area. The wall was held flat, so that all the rows of atoms in one plane reverse together. A wall that moves row by row meets lower barriers."], "members": [{"member": "Be", "r²SCAN+rVV10": 253.0, "r²SCAN": 246.0, "PBEsol": 250.0, "LDA": 279.0, "HSE06": 240.0}, {"member": "Ca", "r²SCAN+rVV10": 229.0, "r²SCAN": 225.0, "PBEsol": 220.0, "LDA": 244.0, "HSE06": 225.0}, {"member": "Cd", "r²SCAN+rVV10": 246.0, "r²SCAN": 242.0, "PBEsol": 238.0, "LDA": 264.0, "HSE06": 241.0}, {"member": "Mg", "r²SCAN+rVV10": 237.0, "r²SCAN": 232.0, "PBEsol": 230.0, "LDA": 257.0, "HSE06": 230.0}], "agreement": {"margin": 10.0, "all methods": {"on_each_member's_sign": {"agree": 4, "disagree": 0}, "on_each_pair's_order": {"agree": 2, "disagree": 0, "too_close_to_tell": 4}}, "r²SCAN against r²SCAN+rVV10": {"on_each_member's_sign": {"agree": 4, "disagree": 0}, "on_each_pair's_order": {"agree": 3, "disagree": 0, "too_close_to_tell": 3}, "mean_difference": -5.0, "mean_absolute_difference_as_percent_of_the_mean_size": 2.1, "mean_absolute_difference_in_changes_between_members_as_percent_of_their_mean_size": 12.3}, "PBEsol against r²SCAN+rVV10": {"on_each_member's_sign": {"agree": 4, "disagree": 0}, "on_each_pair's_order": {"agree": 3, "disagree": 0, "too_close_to_tell": 3}, "mean_difference": -6.75, "mean_absolute_difference_as_percent_of_the_mean_size": 2.8, "mean_absolute_difference_in_changes_between_members_as_percent_of_their_mean_size": 23.5}, "LDA against r²SCAN+rVV10": {"on_each_member's_sign": {"agree": 4, "disagree": 0}, "on_each_pair's_order": {"agree": 3, "disagree": 0, "too_close_to_tell": 3}, "mean_difference": 19.8, "mean_absolute_difference_as_percent_of_the_mean_size": 8.2, "mean_absolute_difference_in_changes_between_members_as_percent_of_their_mean_size": 43.2}, "HSE06 against r²SCAN+rVV10": {"on_each_member's_sign": {"agree": 4, "disagree": 0}, "on_each_pair's_order": {"agree": 2, "disagree": 0, "too_close_to_tell": 4}, "mean_difference": -7.25, "mean_absolute_difference_as_percent_of_the_mean_size": 3.0, "mean_absolute_difference_in_changes_between_members_as_percent_of_their_mean_size": 35.8}}}]}